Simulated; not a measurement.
{"material": "P31c Si₃N₄(10-10) on Fddd RuGa₂(111)", "family": "junctions of semiconductors and insulators", "design": {"substrate": "RuGa2", "film": "Si3N4 P31c", "fit": 1}, "method": "One abrupt interface between two stoichiometric slabs in vacuum, at 0 K, with the film strained to the substrate. Indices are on the axes of each space group's standard setting. Each crystal was relaxed beforehand in r²SCAN+rVV10 in VASP. The learned potential PET-MAD ranked its faces and endings, and with D3 chose the arrangement, and but for magnetic metals and some other magnets set the film's thinning and inner displacements and each slab's far face, which DFT holds as they are. r²SCAN+rVV10 in our DFT code (PAW, 480 eV, dipole correction) relaxed up to 6 Å on each side of the interface, and the same atoms of each slab alone, for up to three pairs of endings. The values are those of the pair with the highest work of separation less the cost of its two cuts, which is the potential's less what the bare slabs gain in DFT. Band edges are those of the unstrained bulk crystals in HSE06, plus any spin–orbit shift from r²SCAN in VASP, lined up by the atoms' potentials in each slab's middle, and followed to the interface along any field there.", "check_against_measurements": {"summary": "The valence offsets were compared with published measurements on 103 pairs, whatever face was measured, and the conduction offsets on 40, many of them derived from measured gaps. They were 0.91 and 0.93 eV off (root mean square). Half of the valence offsets were within 0.38 eV, but 19 missed by over 1 eV, and the worst by 3.9 eV. Sorted afterwards, those with a face that is said to be made neutral by a partly filled plane, or with a warning of a field, did no better than predicting no change, and those with a gap of over 6 eV were about 1.2 eV off. The work and the dipole are unchecked. About a fifth of the library was added after this comparison: most of its magnets, ordered alloys and semimetals, every crystal of over 24 atoms, and those with Pr, Nd or a noble gas.", "properties": {"valence offset": {"bar": "missed, with a mean error in a change of 0.92 eV, against a bar of 0.35 and 1.76 for predicting no change", "least_change_taken_as_resolved": "0.95 eV"}, "conduction offset": {"bar": "missed, with a mean error in a change of 0.70 eV, against a bar of 0.35 and 1.42 for predicting no change", "least_change_taken_as_resolved": "0.95 eV"}}}, "warnings": ["Only those faces of Si₃N₄ that have small cells were tried, so it may have one of lower energy.", "Nothing tests how far the two crystals would react in time, or whether this interface could be grown. Other faces, endings or oxygen contents can give very different values."], "caution": "Some of these results are doubtful; see the notes after them.", "substrate": {"formula": "RuGa2", "space_group": "Fddd", "lattice_lengths_A": [4.714, 8.158, 8.668], "face": "(111)", "cells_in_the_ending": 1, "outer_planes_before_relaxing": "Ga, RuGa at 1.1 Å, RuGa at 2.3 Å", "on_the_relaxed_bare_face": "each element's outermost atom lies at a depth of 0.0 Å for Ga and 1.0 Å for Ru", "hse06_gap_eV": 0.59, "r2scan_rvv10_gap_without_spin_orbit_coupling_eV": 0.28, "spin_orbit_coupling_included": true, "bare_ionisation_energy_eV": 4.29, "bare_electron_affinity_eV": 3.7}, "film": {"formula": "Si3N4", "space_group": "P31c", "lattice_lengths_A": [7.744, 7.744, 5.614], "face": "(10-10)", "cells_in_the_ending": 1, "outer_planes_before_relaxing": "Si, SiN at 0.7 Å, N₄ at 1.2 Å, Si at 1.7 Å (the cut goes through a plane of Si₂, and leaves it partly filled, with Si)", "on_the_relaxed_bare_face": "each element's outermost atom lies at a depth of 0.0 Å for Si and 0.1 Å for N", "note": "The lattice lengths are the unstrained crystal's, and the bare levels the strained film's.", "hse06_gap_eV": 6.14, "r2scan_rvv10_gap_without_spin_orbit_coupling_eV": 5.31, "spin_orbit_coupling_included": false, "bare_ionisation_energy_eV": 6.82, "bare_electron_affinity_eV": 0.67}, "fit": "2 cells of Si₃N₄(10-10) on 4 of RuGa₂(111), with [1-21-3] along [1-21], in 90.3 Å² and 312 atoms; the film is strained by +4.4% and −0.5% in the plane and −0.9% along its normal", "values": {"valence_offset_eV": -2.58, "conduction_offset_eV": 2.97, "work_of_separation_J_per_m2": 2.21, "shortest_distance_across_A": 1.89, "interface_dipole_eV": -0.06, "alignment": "straddling (type I), with the lower conduction edge in RuGa₂ and the higher valence edge in RuGa₂"}, "standard_errors": {}, "definitions": {"valence_offset_eV": "The film's valence edge less the substrate's.", "conduction_offset_eV": "The film's conduction edge less the substrate's.", "work_of_separation_J_per_m2": "The energy to part the interface into two relaxed slabs, with the film still strained.", "shortest_distance_across_A": "The shortest distance between an atom of the substrate and one of the film.", "interface_dipole_eV": "How far joining raises the film's levels against the substrate's, from where a common vacuum level puts them."}, "search": ["the learned potential PET-MAD, with D3's dispersion, relaxed 32 placings of 2 pairs of endings, and has a work of separation of 2.32 J/m² for this one", "RuGa₂ ends, before relaxing and in one cell of its face, in Ga, RuGa at 1.1 Å, RuGa at 2.3 Å", "Si₃N₄ ends, before relaxing and in one cell of its face, in Si, SiN at 0.7 Å, N₄ at 1.2 Å, Si at 1.7 Å (the cut goes through a plane of Si₂, and leaves it partly filled, with Si)"], "other_endings": ["in the same DFT with Si₃N₄ ending in N₂, Si₂N at 0.5 Å, Si at 1.1 Å, Si at 1.7 Å (the cut goes through a plane of N₄, and leaves it partly filled, with N₂), which ranks 0.50 J/m² behind: valence offset −2.74 eV, conduction offset +2.81 eV, dipole +2.31 eV and work of separation 2.24 J/m², with a bare ionisation energy of 9.34 eV for Si₃N₄ and N–Ga nearest across (its joined cell's furthest atom, of Ga, moved 0.98 Å; less sure, for next to no gap in the joined cell and states deep in a bare slab's gap)"], "bonding": "shortest distance across 1.89 Å (N–Ga, the film's atom first); contacts within 1.17 times their covalent radii and 0.7 Å of both atoms' shortest: N–Ga 4.4 per nm² at 1.89–1.92 Å, Si–Ru 6.6 per nm² at 2.34–2.96 Å, N–Ru 1.1 per nm² at 2.35 Å, Si–Ga 3.3 per nm² at 2.45–2.70 Å", "structure": {"cell_A": [[8.242, -4.791, 0.0], [2.359, 9.581, 0.0], [0.0, 0.0, 56.0]], "symbols": "Ga Ga Ru Ru Ga Ga Ga Ga Ru Ru Ga Ga Ga Ga Ru Ru Ga Ga Ga Ga Ru Ru Ga Ga Ga Ga Ru Ru Ga Ga Ga Ga Ru Ru Ga Ga Ga Ga Ru Ru Ga Ga Ga Ga Ru Ru Ga Ga Ga Ga Ru Ru Ga Ga Ga Ga Ru Ru Ga Ga Ga Ga Ru Ru Ga Ga Ga Ga Ru Ru Ga Ga Ga Ga Ru Ru Ga Ga Ga Ga Ru Ru Ga Ga Ga Ga Ru Ru Ga Ga Ga Ga Ru Ru Ga Ga Ga Ga Ru Ru Ga Ga Ga Ga Ru Ru Ga Ga Ga Ga Ru Ru Ga Ga Ga Ga Ru Ru Ga Ga Ga Ga Ru Ru Ga Ga Ga Ga Ru Ru Ga Ga Ga Ga Ru Ru Ga Ga Ga Ga Ru Ru Ga Ga Si Si N N N N N Si Si Si Si N N N N N N Si Si Si Si N N N N N Si Si Si Si N N N N N Si Si Si Si N N N N N N Si Si Si Si N N N N N Si Si Si Si N N N N N Si Si Si Si N N N N N N Si Si Si Si N N N N N Si Si Si Si N N N N N Si Si Si Si N N N N N N Si Si Si Si N N N N N Si Si Si Si N N N N N Si Si Si Si N N N N N N Si Si Si Si N N N N N Si Si Si Si N N N N N Si Si Si Si N N N N N N Si Si Si Si N N N N N Si Si", "substrate_atoms": 144, "positions_from_the_learned_potential_A": [[2.38, 3.11, 7.33], [3.85, 0.53, 7.92], [4.73, 2.87, 8.36], [2.38, 4.74, 9.4], [2.39, 2.15, 9.64], [4.73, 4.22, 10.48], [4.76, 1.66, 10.83], [2.39, 3.62, 11.75], [2.38, 1.07, 12.09], [4.72, 3.03, 12.98], [4.71, 0.5, 13.28], [2.35, 2.46, 14.2], [3.56, 4.7, 14.53], [4.74, 1.87, 15.45], [1.19, 4.13, 15.75], [2.37, 1.3, 16.67], [3.53, 3.55, 16.97], [4.7, 0.72, 17.9], [1.2, 2.96, 18.22], [2.38, 0.13, 19.15], [3.54, 2.39, 19.44], [1.19, 4.35, 20.37], [1.17, 1.81, 20.67], [3.52, 3.77, 21.59], [3.56, 1.22, 21.91], [1.2, 3.18, 22.84], [1.18, 0.65, 23.14], [3.55, 2.6, 24.0], [3.51, 0.12, 24.47], [1.16, 1.97, 25.31], [2.35, 4.26, 25.44], [3.64, 1.25, 27.13], [4.67, 3.58, 26.92], [1.14, 0.84, 27.82], [2.22, 3.19, 27.72], [3.65, -1.69, 29.29], [3.56, 7.9, 7.33], [5.03, 5.32, 7.92], [3.55, -1.92, 8.36], [1.2, -0.05, 9.4], [3.57, 6.94, 9.64], [3.55, -0.57, 10.48], [5.94, 6.45, 10.83], [3.57, 8.41, 11.75], [3.56, 5.86, 12.09], [3.54, -1.76, 12.98], [5.88, 5.29, 13.28], [3.53, 7.25, 14.2], [2.38, -0.09, 14.53], [5.92, 6.66, 15.45], [2.37, 8.92, 15.75], [3.54, 6.09, 16.67], [2.35, -1.24, 16.97], [5.88, 5.51, 17.9], [2.38, 7.75, 18.22], [3.56, 4.92, 19.15], [4.72, 7.18, 19.44], [2.37, 9.14, 20.37], [2.35, 6.6, 20.67], [2.34, -1.02, 21.59], [4.74, 6.01, 21.91], [2.38, 7.97, 22.84], [2.36, 5.44, 23.14], [4.71, 7.41, 24.05], [4.69, 4.84, 24.28], [2.32, 6.85, 25.27], [1.21, -0.51, 25.65], [4.74, 6.21, 26.36], [3.53, -1.16, 26.87], [2.43, 5.65, 27.53], [3.51, 7.9, 28.1], [4.56, 5.34, 28.76], [7.09, 3.11, 7.33], [8.57, 0.53, 7.92], [9.44, 2.87, 8.36], [7.09, 4.74, 9.4], [7.1, 2.15, 9.64], [9.44, 4.22, 10.48], [9.48, 1.66, 10.83], [7.1, 3.62, 11.75], [7.09, 1.07, 12.09], [9.43, 3.03, 12.98], [9.42, 0.5, 13.28], [7.06, 2.46, 14.2], [8.27, 4.7, 14.53], [9.45, 1.87, 15.45], [5.9, 4.13, 15.75], [7.08, 1.3, 16.67], [8.24, 3.55, 16.97], [9.41, 0.72, 17.9], [5.92, 2.96, 18.22], [7.09, 0.13, 19.15], [8.25, 2.39, 19.44], [5.9, 4.35, 20.37], [5.88, 1.81, 20.67], [8.23, 3.77, 21.59], [8.27, 1.22, 21.91], [5.91, 3.18, 22.84], [5.89, 0.65, 23.14], [8.25, 2.61, 24.08], [8.19, 0.06, 24.32], [5.77, 2.02, 25.32], [7.07, 4.28, 25.53], [8.22, 1.4, 26.51], [9.44, 3.67, 26.97], [6.03, 0.87, 27.94], [6.99, 3.23, 27.96], [8.16, -0.27, 29.01], [5.91, -1.68, 7.33], [7.39, -4.26, 7.92], [8.26, -1.92, 8.36], [5.92, -0.05, 9.4], [5.93, -2.64, 9.64], [8.26, -0.57, 10.48], [8.3, -3.13, 10.83], [5.93, -1.17, 11.75], [8.27, 5.86, 12.09], [8.26, -1.76, 12.98], [8.24, -4.29, 13.28], [5.88, -2.33, 14.2], [7.09, -0.09, 14.53], [8.27, -2.92, 15.45], [4.72, -0.67, 15.75], [8.26, 6.09, 16.67], [7.06, -1.24, 16.97], [8.23, -4.07, 17.9], [4.74, -1.83, 18.22], [8.27, 4.92, 19.15], [7.07, -2.4, 19.44], [4.72, -0.44, 20.37], [7.06, 6.6, 20.67], [7.05, -1.02, 21.59], [7.09, -3.57, 21.91], [4.73, -1.61, 22.84], [7.07, 5.44, 23.14], [7.06, -2.19, 24.02], [9.42, 4.89, 24.42], [4.76, -2.74, 25.25], [5.9, -0.48, 25.61], [7.12, -3.44, 26.82], [8.2, -1.12, 26.72], [6.98, 5.66, 27.57], [5.85, -1.67, 27.93], [9.24, 2.13, 28.94], [2.35, 1.38, 48.67], [7.23, -3.27, 48.09], [9.04, 4.71, 48.54], [0.78, 1.57, 48.24], [6.31, -2.01, 48.45], [3.09, -0.08, 48.22], [6.02, 0.6, 47.88], [4.43, 0.95, 47.62], [7.38, 1.34, 47.15], [0.92, 1.6, 46.41], [6.39, -0.99, 47.15], [7.91, -0.15, 46.47], [7.47, -3.22, 46.27], [4.17, 1.29, 45.96], [6.91, 2.51, 45.96], [7.2, 5.34, 45.97], [5.14, -1.3, 45.85], [1.12, 4.47, 45.55], [8.87, 5.2, 45.45], [4.71, 0.09, 44.88], [7.0, 2.2, 44.29], [3.36, -0.42, 43.89], [6.01, 0.79, 43.92], [9.17, -0.68, 43.82], [8.8, 5.26, 43.73], [1.05, 1.18, 43.42], [1.83, 2.76, 43.17], [8.97, 0.71, 42.79], [7.79, -4.08, 42.63], [5.95, 0.37, 42.24], [5.17, -1.21, 42.0], [7.62, 0.47, 41.68], [5.05, 1.72, 41.6], [7.19, 5.6, 41.49], [7.48, -2.81, 41.48], [5.82, -2.56, 41.08], [8.86, -2.28, 40.51], [7.76, 0.46, 39.94], [2.33, 9.25, 39.91], [1.1, 1.03, 39.7], [6.09, 0.6, 39.4], [5.71, -2.25, 39.39], [8.36, -1.06, 39.39], [3.44, -0.6, 39.38], [9.04, 4.63, 39.07], [2.62, 0.86, 38.86], [5.1, -0.73, 38.83], [6.21, -3.47, 38.26], [8.47, -1.36, 37.69], [7.2, 5.57, 37.3], [7.48, -2.78, 37.29], [2.4, 0.52, 37.17], [4.97, -0.73, 37.09], [7.83, -0.02, 36.78], [8.6, 1.56, 36.53], [2.2, 1.91, 36.14], [6.32, -0.49, 35.99], [7.42, -3.23, 35.6], [9.0, 4.78, 35.35], [0.85, 1.67, 35.04], [6.54, -1.86, 34.94], [3.36, -0.39, 34.85], [6.02, 0.78, 34.85], [4.35, 1.03, 34.44], [7.38, 1.33, 33.88], [0.97, 1.68, 33.31], [6.75, -1.52, 33.25], [7.84, -0.12, 33.0], [7.56, -2.99, 32.75], [9.54, 3.74, 32.79], [1.59, 0.15, 32.77], [7.26, 5.44, 32.78], [5.25, -1.33, 32.34], [1.12, 4.46, 32.14], [8.91, 5.26, 32.24], [4.71, 0.15, 31.55], [7.02, 2.25, 31.1], [3.35, -0.43, 30.69], [5.8, 1.1, 30.47], [9.05, -0.89, 30.54], [8.79, 5.18, 30.49], [1.03, 1.08, 30.18], [1.8, 2.6, 30.0], [10.24, 4.85, 29.59], [7.65, 3.77, 48.67], [4.29, 3.91, 48.09], [3.74, 2.32, 48.54], [6.08, 3.97, 48.24], [3.37, 5.18, 48.45], [8.39, 2.32, 48.22], [3.08, 7.79, 47.88], [9.73, 3.34, 47.62], [2.08, -1.06, 47.15], [6.22, 4.0, 46.41], [3.44, 6.19, 47.15], [4.97, 7.03, 46.47], [4.53, 3.97, 46.27], [9.47, 3.69, 45.96], [1.61, 0.12, 45.96], [1.9, 2.95, 45.97], [2.2, 5.89, 45.85], [6.42, 6.86, 45.55], [3.57, 2.8, 45.45], [10.02, 2.49, 44.88], [1.7, -0.2, 44.29], [8.66, 1.98, 43.89], [3.06, 7.98, 43.92], [6.23, 6.51, 43.82], [3.5, 2.87, 43.73], [6.35, 3.57, 43.42], [7.13, 5.16, 43.17], [3.67, -1.69, 42.79], [4.84, 3.1, 42.63], [3.01, 7.55, 42.24], [2.23, 5.97, 42.0], [4.68, 7.65, 41.68], [10.35, 4.11, 41.6], [1.89, 3.21, 41.49], [4.54, 4.37, 41.48], [2.88, 4.63, 41.08], [5.92, 4.91, 40.51], [4.81, 7.64, 39.94], [5.27, 2.06, 39.91], [6.4, 3.42, 39.7], [3.15, 7.79, 39.4], [2.77, 4.93, 39.39], [5.42, 6.13, 39.39], [8.74, 1.79, 39.38], [3.74, 2.23, 39.07], [7.92, 3.26, 38.86], [2.16, 6.45, 38.83], [3.26, 3.72, 38.26], [5.53, 5.82, 37.69], [1.9, 3.17, 37.3], [4.53, 4.41, 37.29], [7.7, 2.91, 37.17], [2.03, 6.46, 37.09], [4.88, 7.17, 36.78], [3.3, -0.83, 36.53], [7.5, 4.3, 36.14], [3.37, 6.7, 35.99], [4.48, 3.96, 35.6], [3.7, 2.38, 35.35], [6.15, 4.07, 35.04], [3.59, 5.32, 34.94], [8.66, 2.01, 34.85], [3.08, 7.97, 34.85], [9.65, 3.43, 34.46], [2.08, -1.07, 33.89], [6.28, 4.08, 33.31], [3.8, 5.66, 33.25], [4.89, 7.05, 33.03], [4.61, 4.2, 32.74], [4.25, 1.33, 32.76], [6.88, 2.55, 32.78], [1.96, 3.02, 32.74], [2.29, 5.83, 32.35], [6.44, 6.88, 32.2], [3.62, 2.85, 32.24], [10.02, 2.55, 31.63], [1.74, -0.21, 31.1], [8.65, 2.05, 30.72], [2.84, 8.25, 30.54], [6.17, 6.43, 30.54], [3.48, 2.74, 30.49], [6.35, 3.57, 30.18], [7.14, 5.17, 29.83], [4.97, 2.53, 29.54]], "relaxed_positions_A": [[2.38, 3.11, 7.33], [3.85, 0.53, 7.92], [4.73, 2.87, 8.36], [2.38, 4.74, 9.4], [2.39, 2.15, 9.64], [4.73, 4.22, 10.48], [4.76, 1.66, 10.83], [2.39, 3.62, 11.75], [2.38, 1.07, 12.09], [4.72, 3.03, 12.98], [4.71, 0.5, 13.28], [2.35, 2.46, 14.2], [3.56, 4.7, 14.53], [4.74, 1.87, 15.45], [1.19, 4.13, 15.75], [2.37, 1.3, 16.67], [3.53, 3.55, 16.97], [4.7, 0.72, 17.9], [1.2, 2.96, 18.22], [2.38, 0.13, 19.15], [3.54, 2.39, 19.44], [1.19, 4.35, 20.37], [1.17, 1.81, 20.67], [3.52, 3.77, 21.59], [3.56, 1.22, 21.91], [1.2, 3.18, 22.84], [1.18, 0.65, 23.14], [3.55, 2.6, 24.01], [3.52, 0.12, 24.47], [1.16, 1.98, 25.3], [2.35, 4.28, 25.44], [3.67, 1.23, 27.09], [4.69, 3.54, 26.98], [1.14, 0.87, 27.87], [2.25, 3.2, 27.72], [3.63, -1.69, 29.3], [3.56, 7.9, 7.33], [5.03, 5.32, 7.92], [3.55, -1.92, 8.36], [1.2, -0.05, 9.4], [3.57, 6.94, 9.64], [3.55, -0.57, 10.48], [5.94, 6.45, 10.83], [3.57, 8.41, 11.75], [3.56, 5.86, 12.09], [3.54, -1.76, 12.98], [5.88, 5.29, 13.28], [3.53, 7.25, 14.2], [2.38, -0.09, 14.53], [5.92, 6.66, 15.45], [2.37, 8.92, 15.75], [3.54, 6.09, 16.67], [2.35, -1.24, 16.97], [5.88, 5.51, 17.9], [2.38, 7.75, 18.22], [3.56, 4.92, 19.15], [4.72, 7.18, 19.44], [2.37, 9.14, 20.37], [2.35, 6.6, 20.67], [2.34, -1.02, 21.59], [4.74, 6.01, 21.91], [2.38, 7.97, 22.84], [2.36, 5.44, 23.14], [4.72, 7.41, 24.07], [4.69, 4.84, 24.27], [2.34, 6.86, 25.27], [1.24, -0.5, 25.68], [4.76, 6.19, 26.37], [3.54, -1.17, 26.87], [2.45, 5.64, 27.56], [3.57, 7.88, 28.06], [4.59, 5.34, 28.77], [7.09, 3.11, 7.33], [8.57, 0.53, 7.92], [9.44, 2.87, 8.36], [7.09, 4.74, 9.4], [7.1, 2.15, 9.64], [9.44, 4.22, 10.48], [9.48, 1.66, 10.83], [7.1, 3.62, 11.75], [7.09, 1.07, 12.09], [9.43, 3.03, 12.98], [9.42, 0.5, 13.28], [7.06, 2.46, 14.2], [8.27, 4.7, 14.53], [9.45, 1.87, 15.45], [5.9, 4.13, 15.75], [7.08, 1.3, 16.67], [8.24, 3.55, 16.97], [9.41, 0.72, 17.9], [5.92, 2.96, 18.22], [7.09, 0.13, 19.15], [8.25, 2.39, 19.44], [5.9, 4.35, 20.37], [5.88, 1.81, 20.67], [8.23, 3.77, 21.59], [8.27, 1.22, 21.91], [5.91, 3.18, 22.84], [5.89, 0.65, 23.14], [8.27, 2.62, 24.09], [8.2, 0.07, 24.33], [5.78, 2.03, 25.31], [7.08, 4.27, 25.53], [8.23, 1.42, 26.52], [9.48, 3.67, 26.99], [6.07, 0.85, 27.96], [7.04, 3.25, 27.98], [8.28, -0.21, 28.96], [5.91, -1.68, 7.33], [7.39, -4.26, 7.92], [8.26, -1.92, 8.36], [5.92, -0.05, 9.4], [5.93, -2.64, 9.64], [8.26, -0.57, 10.48], [8.3, -3.13, 10.83], [5.93, -1.17, 11.75], [8.27, 5.86, 12.09], [8.26, -1.76, 12.98], [8.24, -4.29, 13.28], [5.88, -2.33, 14.2], [7.09, -0.09, 14.53], [8.27, -2.92, 15.45], [4.72, -0.67, 15.75], [8.26, 6.09, 16.67], [7.06, -1.24, 16.97], [8.23, -4.07, 17.9], [4.74, -1.83, 18.22], [8.27, 4.92, 19.15], [7.07, -2.4, 19.44], [4.72, -0.44, 20.37], [7.06, 6.6, 20.67], [7.05, -1.02, 21.59], [7.09, -3.57, 21.91], [4.73, -1.61, 22.84], [7.07, 5.44, 23.14], [7.06, -2.18, 24.02], [9.44, 4.9, 24.42], [4.78, -2.74, 25.25], [5.91, -0.49, 25.63], [7.12, -3.43, 26.83], [8.21, -1.11, 26.71], [6.99, 5.67, 27.56], [5.87, -1.67, 27.98], [9.3, 2.19, 28.96], [2.35, 1.39, 48.7], [7.23, -3.26, 48.12], [9.04, 4.72, 48.58], [0.78, 1.58, 48.27], [6.31, -2.0, 48.48], [3.09, -0.07, 48.25], [6.02, 0.61, 47.91], [4.43, 0.96, 47.65], [7.38, 1.35, 47.18], [0.92, 1.61, 46.44], [6.38, -0.98, 47.18], [7.91, -0.14, 46.51], [7.47, -3.21, 46.3], [4.17, 1.3, 45.99], [6.9, 2.52, 45.99], [7.2, 5.35, 46.01], [5.14, -1.29, 45.88], [1.12, 4.48, 45.58], [8.87, 5.21, 45.48], [4.71, 0.1, 44.91], [7.0, 2.21, 44.33], [3.36, -0.41, 43.93], [6.0, 0.8, 43.95], [9.17, -0.67, 43.85], [8.8, 5.27, 43.76], [1.05, 1.19, 43.45], [1.83, 2.77, 43.21], [8.96, 0.72, 42.82], [7.78, -4.07, 42.66], [5.95, 0.38, 42.27], [5.17, -1.2, 42.03], [7.62, 0.48, 41.71], [5.05, 1.73, 41.63], [7.18, 5.61, 41.52], [7.48, -2.8, 41.51], [5.82, -2.55, 41.11], [8.86, -2.27, 40.55], [7.75, 0.47, 39.97], [2.33, 9.26, 39.95], [1.09, 1.04, 39.74], [6.09, 0.61, 39.43], [5.7, -2.24, 39.42], [8.36, -1.05, 39.42], [3.44, -0.59, 39.41], [9.04, 4.64, 39.1], [2.62, 0.87, 38.89], [5.1, -0.72, 38.86], [6.2, -3.46, 38.29], [8.47, -1.35, 37.73], [7.2, 5.58, 37.33], [7.47, -2.77, 37.32], [2.4, 0.53, 37.2], [4.97, -0.72, 37.12], [7.82, -0.01, 36.81], [8.6, 1.57, 36.56], [2.19, 1.91, 36.17], [6.31, -0.48, 36.02], [7.42, -3.22, 35.63], [9.0, 4.79, 35.38], [0.85, 1.68, 35.07], [6.55, -1.85, 34.97], [3.36, -0.38, 34.88], [6.01, 0.79, 34.87], [4.35, 1.04, 34.47], [7.38, 1.33, 33.91], [0.96, 1.68, 33.33], [6.74, -1.51, 33.27], [7.85, -0.12, 33.03], [7.55, -2.98, 32.78], [9.53, 3.75, 32.82], [1.58, 0.16, 32.8], [7.25, 5.44, 32.81], [5.25, -1.31, 32.37], [1.12, 4.47, 32.15], [8.9, 5.26, 32.25], [4.7, 0.17, 31.56], [7.01, 2.26, 31.11], [3.35, -0.41, 30.71], [5.78, 1.12, 30.48], [9.04, -0.88, 30.55], [8.78, 5.19, 30.5], [1.02, 1.08, 30.2], [1.78, 2.61, 30.05], [10.23, 4.86, 29.6], [7.65, 3.78, 48.7], [4.29, 3.92, 48.12], [3.74, 2.33, 48.58], [6.08, 3.98, 48.27], [3.37, 5.18, 48.48], [8.39, 2.33, 48.25], [3.08, 7.8, 47.91], [9.73, 3.35, 47.65], [2.08, -1.05, 47.18], [6.22, 4.01, 46.44], [3.44, 6.2, 47.18], [4.97, 7.04, 46.51], [4.53, 3.98, 46.3], [9.47, 3.7, 45.99], [1.6, 0.13, 45.99], [1.9, 2.96, 46.01], [2.2, 5.9, 45.88], [6.42, 6.87, 45.58], [3.57, 2.81, 45.48], [10.01, 2.5, 44.91], [1.7, -0.19, 44.33], [8.66, 1.98, 43.93], [3.06, 7.99, 43.95], [6.23, 6.52, 43.85], [3.5, 2.87, 43.76], [6.35, 3.58, 43.45], [7.13, 5.16, 43.21], [3.66, -1.68, 42.82], [4.84, 3.11, 42.66], [3.01, 7.56, 42.27], [2.23, 5.98, 42.03], [4.68, 7.66, 41.71], [10.35, 4.12, 41.63], [1.88, 3.22, 41.52], [4.54, 4.38, 41.51], [2.87, 4.64, 41.11], [5.91, 4.92, 40.55], [4.81, 7.65, 39.97], [5.27, 2.07, 39.95], [6.39, 3.43, 39.74], [3.15, 7.8, 39.43], [2.76, 4.94, 39.42], [5.42, 6.13, 39.42], [8.74, 1.8, 39.41], [3.74, 2.24, 39.1], [7.92, 3.27, 38.89], [2.16, 6.46, 38.86], [3.26, 3.73, 38.29], [5.53, 5.83, 37.73], [1.89, 3.18, 37.33], [4.53, 4.42, 37.32], [7.7, 2.92, 37.2], [2.03, 6.47, 37.12], [4.88, 7.17, 36.81], [3.3, -0.82, 36.56], [7.49, 4.31, 36.17], [3.37, 6.71, 36.02], [4.48, 3.97, 35.63], [3.7, 2.39, 35.38], [6.15, 4.07, 35.07], [3.6, 5.33, 34.97], [8.65, 2.02, 34.88], [3.07, 7.98, 34.88], [9.64, 3.44, 34.49], [2.07, -1.06, 33.92], [6.27, 4.09, 33.33], [3.79, 5.67, 33.28], [4.89, 7.06, 33.06], [4.61, 4.2, 32.76], [4.25, 1.34, 32.78], [6.88, 2.55, 32.8], [1.95, 3.02, 32.75], [2.29, 5.84, 32.38], [6.44, 6.89, 32.23], [3.62, 2.85, 32.24], [10.0, 2.56, 31.66], [1.73, -0.22, 31.13], [8.65, 2.06, 30.73], [2.82, 8.26, 30.57], [6.19, 6.46, 30.58], [3.48, 2.74, 30.49], [6.35, 3.58, 30.2], [7.12, 5.2, 29.84], [4.97, 2.56, 29.53]], "largest_force_eV_per_A": 0.068}, "notes_on_the_results": {"warnings": ["Alone, the slab of RuGa₂ has states deep in its gap, as a face that isn't fully reconstructed does. Its bare levels, the dipole and the work may therefore be far from a real surface's, and so may the line-up where the crystals hardly bond.", "Alone, the slab of Si₃N₄ has states deep in its gap, as a face that isn't fully reconstructed does. Its bare levels, the dipole and the work may therefore be far from a real surface's, and so may the line-up where the crystals hardly bond.", "The joined cell has next to no gap in r²SCAN, so the offsets depend on how the states there are filled.", "The joined cell has rearranged, moving an atom of Ga in RuGa₂ by 2.9 Å, and another search could end elsewhere."]}, "run_times": ["structure search with the learned potential PET-MAD and D3 (312 atoms): 1,150 s on 16 vCPUs (AMD EPYC).", "r²SCAN+rVV10 potentials and edges of a bulk crystal in our DFT code, 2 runs (6 to 28 atoms): 5 to 8 s each on 16 vCPUs (AMD EPYC).", "HSE06 band edges of a bulk crystal in our DFT code, 2 runs (6 to 28 atoms): 12 to 21 s each on 16 vCPUs (AMD EPYC).", "r²SCAN+rVV10 relaxation of a slab in our DFT code, 5 runs (144 to 312 atoms): 130 to 1,345 s each on 16 vCPUs (Intel Xeon).", "r²SCAN+rVV10 single point of a slab in our DFT code, 5 runs (144 to 312 atoms): 43 to 383 s each on 16 vCPUs (Intel Xeon)."]}